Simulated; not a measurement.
{"material": "Pnma NiSi(001) on Pmn2₁ AgCu₂PS₄(110)", "family": "metals on semiconductors and insulators", "design": {"substrate": "AgCu2PS4", "film": "NiSi", "fit": 1}, "method": "One abrupt interface between two stoichiometric slabs in vacuum, at 0 K, with the film strained to the substrate. Indices are on the axes of each space group's standard setting. Each crystal was relaxed beforehand in r²SCAN+rVV10 in VASP. The learned potential PET-MAD ranked its faces and endings, and with D3 chose the arrangement, and but for magnetic metals and some other magnets set the film's thinning and inner displacements and each slab's far face, which DFT holds as they are. r²SCAN+rVV10 in our DFT code (PAW, 480 eV, dipole correction) relaxed up to 6 Å on each side of the interface, and the same atoms of each slab alone, for up to three pairs of endings. The values are those of the pair with the highest work of separation less the cost of its two cuts, which is the potential's less what the bare slabs gain in DFT. Band edges are those of the unstrained bulk crystals in HSE06, plus any spin–orbit shift from r²SCAN in VASP, lined up by the atoms' potentials in each slab's middle, and followed to the interface along any field there.", "check_against_measurements": {"summary": "The barriers were compared with published measurements on 249 pairs, whatever face was measured and with a pair's two barriers related by its measured gap, and were 0.45 eV off for electrons and 0.53 for holes (root mean square), with the largest misses on wide gaps. Their differences between two substrates under one metal beat predicting none, though for electrons only narrowly without the gaps of over 5 eV, but those between two metals on one substrate didn't: they were 0.44 eV off against 0.38, though 70% of those measured at 0.2 eV or more had the right sign. The works were compared with those of 62 pairs, mostly from liquid drops on ceramics or glass and then raised by 28% (the median by which the solid metals' calculated surface energies exceed their liquids' measured surface tensions), and were 0.76 J/m² too high on average, most of all on nitrides, SiC and diamond, and their differences were worse than predicting none (1.04 against 0.54 J/m²). The dipole is unchecked. Where two metals' barriers were calculated to differ by 0.65 eV or more, the measured difference was typically a third of that, so a ranking of metals is the calculation's, and may not hold in real contacts. The 25 electron barriers that were calculated at 0.6 eV or less, with 1.5 eV or more for holes, were 0.5 eV too low on average. About a fifth of the library was added after this comparison: most of its magnets, ordered alloys and semimetals, every crystal of over 24 atoms, and those with Pr, Nd or a noble gas. Eleven electron barriers with those metals, seven of them Cr's, were then 0.77 eV off, or 0.43 without Cr on BN, which was 2.2 eV too low. Three more were stopped unfinished.", "properties": {"electron barrier": {"bar": "missed, with an error in a change of substrate of 0.63 eV, against a bar of 0.40 and 1.31 for predicting no change", "least_change_taken_as_resolved": "0.65 eV"}, "hole barrier": {"bar": "missed, with an error in a change of substrate of 0.80 eV, against a bar of 0.40 and 1.71 for predicting no change", "least_change_taken_as_resolved": "0.8 eV"}}, "failed": {"a barrier's change between two metals on one substrate": "an error of 0.44 eV, against a bar of 0.40 and 0.38 for predicting no change", "work of separation": "an error in a change of 1.04 J/m², against a bar of 0.45 and 0.54 for predicting no change"}}, "known_limit": "Against measurements of liquid metals on crystals with a gap, this method's works of separation did worse than predicting no change. They are those of ideal, clean faces, and can be many times the measured ones, above all on diamond, SiC and nitrides.", "warnings": ["Nothing tests how far the two crystals would react in time, or whether this interface could be grown. Other faces, endings or oxygen contents can give very different values."], "substrate": {"formula": "AgCu2PS4", "space_group": "Pmn2_1", "lattice_lengths_A": [7.581, 6.244, 6.148], "face": "(110)", "cells_in_the_ending": 1, "outer_planes_before_relaxing": "AgS, CuS at 0.4 Å, CuS at 1.2 Å, PS at 1.7 Å", "on_the_relaxed_bare_face": "each element's outermost atom lies at a depth of 0.0 Å for S, 0.5 Å for Ag, 1.0 Å for Cu and 1.6 Å for P", "hse06_gap_eV": 2.49, "r2scan_rvv10_gap_without_spin_orbit_coupling_eV": 1.58, "spin_orbit_coupling_included": true, "bare_ionisation_energy_eV": 5.73, "bare_electron_affinity_eV": 3.24}, "film": {"formula": "NiSi", "space_group": "Pnma", "lattice_lengths_A": [5.109, 3.329, 5.567], "face": "(001)", "cells_in_the_ending": 1, "outer_planes_before_relaxing": "Si, Ni at 0.6 Å, Ni at 1.3 Å, Si at 1.9 Å", "on_the_relaxed_bare_face": "each element's outermost atom lies at a depth of 0.0 Å for Si and 0.6 Å for Ni", "note": "The lattice lengths are the unstrained crystal's, and the bare levels the strained film's.", "bare_work_function_eV": 4.64}, "fit": "7 cells of NiSi(001) on 2 of AgCu₂PS₄(110), with [1-10] along [001], in 120.8 Å² and 268 atoms; the film is strained by +2.1% and −0.6% in the plane and −0.5% along its normal", "values": {"electron_barrier_eV": 1.2, "hole_barrier_eV": 1.3, "work_of_separation_J_per_m2": 1.06, "shortest_distance_across_A": 2.19, "interface_dipole_eV": 0.2}, "standard_errors": {}, "definitions": {"electron_barrier_eV": "The substrate's conduction edge less the Fermi level.", "hole_barrier_eV": "The Fermi level less the substrate's valence edge.", "work_of_separation_J_per_m2": "The energy to part the interface into two relaxed slabs, with the film still strained.", "shortest_distance_across_A": "The shortest distance between an atom of the substrate and one of the film.", "interface_dipole_eV": "How far joining raises the film's levels against the substrate's, from where a common vacuum level puts them."}, "search": ["the learned potential PET-MAD, with D3's dispersion, relaxed 32 placings, and has a work of separation of 1.20 J/m² for this one", "AgCu₂PS₄ ends, before relaxing and in one cell of its face, in AgS, CuS at 0.4 Å, CuS at 1.2 Å, PS at 1.7 Å", "NiSi ends, before relaxing and in one cell of its face, in Si, Ni at 0.6 Å, Ni at 1.3 Å, Si at 1.9 Å"], "other_endings": [], "bonding": "shortest distance across 2.19 Å (Si–S, the film's atom first); contacts within 1.17 times their covalent radii and 0.7 Å of both atoms' shortest: Si–S 0.8 per nm² at 2.19 Å, Ni–S 2.5 per nm² at 2.29–2.36 Å, Si–Cu 5.0 per nm² at 2.29–2.75 Å, Si–Ag 2.5 per nm² at 2.50–2.93 Å, Ni–Cu 2.5 per nm² at 2.53–2.99 Å, Ni–Ag 3.3 per nm² at 2.64–2.71 Å", "structure": {"cell_A": [[6.148, 0.0, 0.0], [0.0, 19.643, 0.0], [0.0, 0.0, 46.08]], "symbols": "Ag S Cu S Cu S P S S P S Cu S Cu S Ag Ag S Cu S Cu S P S S P S Cu S Cu S Ag Ag S Cu S Cu S P S S P S Cu S Cu S Ag Ag S Cu S Cu S P S S P S Cu S Cu S Ag Ag S Cu S Cu S P S S P S Cu S Cu S Ag Ag S Cu S Cu S P S S P S Cu S Cu S Ag Ag S Cu S Cu S P S S P S Cu S Cu S Ag Ag S Cu S Cu S P S S P S Cu S Cu S Ag Si Ni Ni Si Si Ni Ni Si Si Ni Ni Si Si Ni Ni Si Si Ni Ni Si Si Ni Ni Si Si Ni Ni Si Si Ni Ni Si Si Ni Ni Si Si Ni Ni Si Si Ni Ni Si Si Ni Ni Si Si Ni Ni Si Si Ni Ni Si Si Ni Ni Si Si Ni Ni Si Si Ni Ni Si Si Ni Ni Si Si Ni Ni Si Si Ni Ni Si Si Ni Ni Si Si Ni Ni Si Si Ni Ni Si Si Ni Ni Si Si Ni Ni Si Si Ni Ni Si Si Ni Ni Si Si Ni Ni Si Si Ni Ni Si Si Ni Ni Si Si Ni Ni Si Si Ni Ni Si Si Ni Ni Si Si Ni Ni Si Si Ni Ni Si", "substrate_atoms": 128, "positions_from_the_learned_potential_A": [[0.35, 7.02, 7.55], [2.65, 6.42, 6.99], [3.12, 8.34, 8.01], [5.19, 9.1, 7.51], [0.28, 3.31, 8.95], [2.35, 3.35, 8.19], [3.1, 5.21, 8.59], [5.19, 5.13, 8.65], [1.94, 0.06, 9.03], [6.03, 9.67, 9.29], [5.21, 1.68, 9.75], [2.92, 1.93, 9.87], [2.34, 5.95, 10.4], [0.05, 6.17, 10.42], [5.6, 8.35, 10.84], [3.07, 8.39, 10.86], [0.03, 2.7, 11.88], [2.51, 2.64, 11.95], [3.1, 4.79, 12.24], [5.36, 5.07, 12.28], [0.03, 9.17, 12.88], [2.29, 9.27, 13.14], [3.05, 1.34, 13.48], [5.11, 1.21, 13.64], [2.03, 5.89, 13.92], [6.12, 5.76, 14.08], [5.36, 7.65, 14.41], [3.1, 7.75, 14.67], [2.29, 2.03, 15.27], [0.03, 2.31, 15.31], [5.58, 4.49, 15.62], [3.09, 4.42, 15.7], [0.01, 8.53, 16.67], [2.51, 8.46, 16.75], [3.1, 0.82, 17.06], [5.36, 1.1, 17.1], [0.03, 5.2, 17.7], [2.29, 5.3, 17.96], [3.05, 7.19, 18.3], [5.11, 7.06, 18.46], [2.03, 1.92, 18.74], [6.12, 1.79, 18.9], [5.36, 3.68, 19.23], [3.1, 3.78, 19.49], [2.29, 7.89, 20.09], [0.05, 8.24, 20.02], [5.58, 0.53, 20.46], [3.06, 0.49, 20.58], [6.13, 4.64, 21.55], [2.51, 4.44, 21.57], [3.1, 6.61, 21.81], [5.34, 7.11, 21.82], [0.02, 0.99, 22.64], [2.29, 1.27, 22.92], [3.09, 3.18, 23.13], [5.14, 2.93, 23.19], [2.06, 7.7, 23.52], [6.12, 7.7, 23.63], [5.5, 9.49, 24.43], [3.21, 9.56, 24.26], [2.35, 4.03, 24.88], [0.16, 4.2, 24.57], [5.35, 6.2, 24.84], [2.92, 6.61, 25.61], [0.35, 16.84, 7.55], [2.65, 16.24, 6.99], [3.12, 18.17, 8.01], [5.19, 18.92, 7.51], [0.28, 13.13, 8.95], [2.35, 13.17, 8.19], [3.1, 15.04, 8.59], [5.19, 14.95, 8.65], [1.94, 9.88, 9.03], [6.03, 19.49, 9.29], [5.21, 11.51, 9.75], [2.92, 11.75, 9.87], [2.34, 15.77, 10.4], [0.05, 15.99, 10.42], [5.6, 18.17, 10.84], [3.07, 18.21, 10.86], [0.03, 12.52, 11.88], [2.51, 12.46, 11.95], [3.1, 14.61, 12.24], [5.36, 14.89, 12.28], [0.03, 19.0, 12.88], [2.29, 19.09, 13.14], [3.05, 11.16, 13.48], [5.11, 11.03, 13.64], [2.03, 15.71, 13.92], [6.12, 15.58, 14.08], [5.36, 17.47, 14.41], [3.1, 17.57, 14.67], [2.29, 11.85, 15.27], [0.03, 12.13, 15.31], [5.58, 14.31, 15.62], [3.09, 14.24, 15.7], [0.01, 18.35, 16.67], [2.51, 18.29, 16.75], [3.1, 10.64, 17.06], [5.36, 10.92, 17.1], [0.03, 15.03, 17.7], [2.29, 15.12, 17.96], [3.05, 17.01, 18.3], [5.11, 16.88, 18.46], [2.03, 11.74, 18.74], [6.12, 11.61, 18.9], [5.36, 13.51, 19.23], [3.1, 13.6, 19.49], [2.29, 17.71, 20.09], [0.07, 18.09, 19.98], [5.61, 10.36, 20.49], [3.12, 10.26, 20.45], [6.1, 14.38, 21.52], [2.49, 14.26, 21.63], [3.08, 16.46, 21.86], [5.34, 16.86, 21.71], [6.13, 10.91, 22.68], [2.27, 11.02, 22.75], [3.0, 12.91, 23.14], [5.07, 12.81, 23.3], [2.01, 17.67, 23.5], [6.08, 17.51, 23.51], [5.31, 19.23, 24.27], [2.88, 19.6, 24.85], [2.12, 13.52, 24.95], [5.96, 13.57, 25.25], [5.34, 15.88, 24.63], [2.72, 16.01, 25.29], [5.82, 0.08, 39.09], [5.43, 2.29, 38.69], [3.19, 3.72, 38.01], [3.66, 1.45, 37.54], [6.13, 1.84, 36.54], [0.47, 19.2, 35.99], [4.4, 0.98, 35.32], [3.91, 3.26, 34.73], [5.85, 0.06, 33.83], [5.35, 2.35, 33.25], [3.15, 3.75, 32.55], [3.66, 1.46, 31.97], [6.1, 1.85, 31.11], [0.48, 19.23, 30.53], [4.39, 1.02, 29.87], [3.84, 3.27, 29.16], [5.89, 0.11, 28.45], [5.13, 2.1, 27.69], [3.24, 3.8, 27.0], [3.26, 1.58, 26.54], [4.07, 16.91, 39.09], [3.68, 19.12, 38.69], [1.44, 0.91, 38.01], [1.91, 18.29, 37.54], [4.37, 18.68, 36.54], [4.86, 16.4, 35.99], [2.65, 17.81, 35.32], [2.15, 0.45, 34.73], [4.1, 16.89, 33.83], [3.59, 19.18, 33.25], [1.4, 0.94, 32.55], [1.9, 18.3, 31.97], [4.35, 18.7, 31.07], [4.85, 16.43, 30.45], [2.71, 17.77, 29.76], [2.21, 0.42, 29.23], [4.11, 16.92, 28.11], [3.75, 19.3, 27.77], [1.36, 0.59, 27.02], [2.14, 18.14, 26.72], [2.31, 14.11, 39.09], [1.92, 16.32, 38.69], [5.83, 17.75, 38.01], [0.15, 15.48, 37.54], [2.62, 15.87, 36.54], [3.11, 13.59, 35.99], [0.89, 15.01, 35.32], [0.4, 17.29, 34.73], [2.34, 14.09, 33.83], [1.84, 16.38, 33.25], [5.79, 17.78, 32.55], [0.14, 15.49, 31.97], [2.61, 15.89, 31.07], [3.08, 13.56, 30.52], [0.89, 15.03, 29.86], [0.45, 17.29, 29.28], [2.36, 14.08, 28.46], [1.77, 16.21, 27.76], [6.03, 17.99, 27.17], [5.96, 15.8, 26.72], [4.94, 8.5, 39.09], [4.56, 10.71, 38.69], [2.32, 12.14, 38.01], [2.78, 9.87, 37.54], [5.25, 10.26, 36.54], [5.74, 7.98, 35.99], [3.53, 9.39, 35.32], [3.03, 11.68, 34.73], [4.97, 8.48, 33.83], [4.47, 10.76, 33.25], [2.28, 12.17, 32.55], [2.78, 9.88, 31.97], [5.24, 10.29, 31.06], [5.75, 8.0, 30.48], [3.54, 9.39, 29.84], [3.05, 11.67, 29.16], [5.03, 8.39, 28.34], [4.38, 10.53, 27.74], [2.49, 12.41, 26.95], [2.52, 10.18, 26.41], [0.55, 11.3, 39.09], [0.16, 13.51, 38.69], [4.07, 14.94, 38.01], [4.54, 12.68, 37.54], [0.86, 13.06, 36.54], [1.35, 10.79, 35.99], [5.28, 12.2, 35.32], [4.79, 14.48, 34.73], [0.58, 11.28, 33.83], [0.08, 13.57, 33.25], [4.03, 14.97, 32.55], [4.53, 12.68, 31.97], [0.82, 13.08, 31.08], [1.34, 10.84, 30.42], [5.33, 12.17, 29.72], [4.83, 14.45, 29.32], [0.62, 11.36, 28.06], [0.23, 13.8, 27.74], [4.04, 14.71, 27.2], [4.76, 12.52, 26.95], [3.19, 5.69, 39.09], [2.8, 7.9, 38.69], [0.56, 9.33, 38.01], [1.03, 7.07, 37.54], [3.5, 7.45, 36.54], [3.99, 5.17, 35.99], [1.77, 6.59, 35.32], [1.28, 8.87, 34.73], [3.22, 5.67, 33.83], [2.71, 7.96, 33.25], [0.52, 9.36, 32.55], [1.02, 7.07, 31.97], [3.49, 7.48, 31.09], [3.95, 5.17, 30.46], [1.83, 6.67, 29.75], [1.28, 8.96, 29.18], [3.31, 5.78, 28.26], [2.88, 8.31, 27.69], [0.48, 9.29, 27.0], [1.12, 7.09, 27.27], [1.43, 2.88, 39.09], [1.04, 5.09, 38.69], [4.95, 6.53, 38.01], [5.42, 4.26, 37.54], [1.74, 4.65, 36.54], [2.23, 2.37, 35.99], [0.01, 3.78, 35.32], [5.67, 6.07, 34.73], [1.46, 2.86, 33.83], [0.96, 5.15, 33.25], [4.91, 6.55, 32.55], [5.41, 4.27, 31.97], [1.69, 4.66, 31.01], [2.19, 2.37, 30.42], [6.12, 3.66, 29.77], [5.72, 6.0, 29.3], [1.36, 2.67, 28.1], [1.1, 5.0, 27.96], [5.13, 6.45, 27.07], [5.58, 4.07, 26.84]], "relaxed_positions_A": [[0.35, 7.02, 7.55], [2.65, 6.42, 6.99], [3.12, 8.34, 8.01], [5.19, 9.1, 7.51], [0.28, 3.31, 8.95], [2.35, 3.35, 8.19], [3.1, 5.21, 8.59], [5.19, 5.13, 8.65], [1.94, 0.06, 9.03], [6.03, 9.67, 9.29], [5.21, 1.68, 9.75], [2.92, 1.93, 9.87], [2.34, 5.95, 10.4], [0.05, 6.17, 10.42], [5.6, 8.35, 10.84], [3.07, 8.39, 10.86], [0.03, 2.7, 11.88], [2.51, 2.64, 11.95], [3.1, 4.79, 12.24], [5.36, 5.07, 12.28], [0.03, 9.17, 12.88], [2.29, 9.27, 13.14], [3.05, 1.34, 13.48], [5.11, 1.21, 13.64], [2.03, 5.89, 13.92], [6.12, 5.76, 14.08], [5.36, 7.65, 14.41], [3.1, 7.75, 14.67], [2.29, 2.03, 15.27], [0.03, 2.31, 15.31], [5.58, 4.49, 15.62], [3.09, 4.42, 15.7], [0.01, 8.53, 16.67], [2.51, 8.46, 16.75], [3.1, 0.82, 17.06], [5.36, 1.1, 17.1], [0.03, 5.2, 17.7], [2.29, 5.3, 17.96], [3.05, 7.19, 18.3], [5.11, 7.06, 18.46], [2.03, 1.92, 18.74], [6.12, 1.79, 18.9], [5.36, 3.68, 19.23], [3.1, 3.78, 19.49], [2.29, 7.89, 20.09], [0.06, 8.22, 20.05], [5.57, 0.53, 20.45], [3.06, 0.48, 20.59], [6.12, 4.61, 21.53], [2.49, 4.45, 21.57], [3.09, 6.61, 21.81], [5.33, 7.03, 21.77], [-0.01, 1.06, 22.63], [2.25, 1.32, 22.86], [3.06, 3.22, 23.16], [5.11, 2.98, 23.22], [1.98, 7.74, 23.43], [6.05, 7.69, 23.59], [5.39, 9.51, 24.23], [3.08, 9.59, 24.27], [2.37, 4.13, 24.91], [0.16, 4.2, 24.65], [5.3, 6.23, 24.84], [2.93, 6.86, 25.59], [0.35, 16.84, 7.55], [2.65, 16.24, 6.99], [3.12, 18.17, 8.01], [5.19, 18.92, 7.51], [0.28, 13.13, 8.95], [2.35, 13.17, 8.19], [3.1, 15.04, 8.59], [5.19, 14.95, 8.65], [1.94, 9.88, 9.03], [6.03, 19.49, 9.29], [5.21, 11.51, 9.75], [2.92, 11.75, 9.87], [2.34, 15.77, 10.4], [0.05, 15.99, 10.42], [5.6, 18.17, 10.84], [3.07, 18.21, 10.86], [0.03, 12.52, 11.88], [2.51, 12.46, 11.95], [3.1, 14.61, 12.24], [5.36, 14.89, 12.28], [0.03, 19.0, 12.88], [2.29, 19.09, 13.14], [3.05, 11.16, 13.48], [5.11, 11.03, 13.64], [2.03, 15.71, 13.92], [6.12, 15.58, 14.08], [5.36, 17.47, 14.41], [3.1, 17.57, 14.67], [2.29, 11.85, 15.27], [0.03, 12.13, 15.31], [5.58, 14.31, 15.62], [3.09, 14.24, 15.7], [0.01, 18.35, 16.67], [2.51, 18.29, 16.75], [3.1, 10.64, 17.06], [5.36, 10.92, 17.1], [0.03, 15.03, 17.7], [2.29, 15.12, 17.96], [3.05, 17.01, 18.3], [5.11, 16.88, 18.46], [2.03, 11.74, 18.74], [6.12, 11.61, 18.9], [5.36, 13.51, 19.23], [3.1, 13.6, 19.49], [2.29, 17.71, 20.09], [0.06, 18.07, 20.03], [5.6, 10.35, 20.46], [3.13, 10.25, 20.45], [6.14, 14.34, 21.52], [2.51, 14.29, 21.64], [3.09, 16.5, 21.89], [5.36, 16.79, 21.72], [6.13, 10.96, 22.61], [2.26, 11.06, 22.69], [2.99, 12.92, 23.15], [5.08, 12.84, 23.31], [1.98, 17.7, 23.5], [6.04, 17.53, 23.52], [5.23, 19.25, 24.15], [2.62, 19.65, 24.81], [2.16, 13.5, 25.0], [5.99, 13.51, 25.28], [5.33, 15.89, 24.69], [2.74, 16.02, 25.34], [5.85, 0.06, 39.18], [5.46, 2.27, 38.78], [3.22, 3.7, 38.11], [3.69, 1.43, 37.63], [6.15, 1.82, 36.63], [0.5, 19.19, 36.08], [4.43, 0.96, 35.41], [3.93, 3.24, 34.82], [5.88, 0.04, 33.92], [5.37, 2.33, 33.34], [3.18, 3.73, 32.64], [3.68, 1.44, 32.06], [6.13, 1.84, 31.18], [0.5, 19.2, 30.62], [4.4, 0.99, 29.96], [3.87, 3.23, 29.21], [5.91, 0.1, 28.55], [5.12, 2.04, 27.74], [3.24, 3.73, 27.05], [3.3, 1.48, 26.52], [4.09, 16.89, 39.18], [3.7, 19.1, 38.78], [1.46, 0.89, 38.11], [1.93, 18.27, 37.63], [4.4, 18.66, 36.63], [4.89, 16.38, 36.08], [2.67, 17.79, 35.41], [2.18, 0.43, 34.82], [4.12, 16.87, 33.92], [3.62, 19.16, 33.34], [1.42, 0.92, 32.64], [1.92, 18.28, 32.06], [4.37, 18.67, 31.16], [4.9, 16.41, 30.53], [2.74, 17.75, 29.85], [2.22, 0.41, 29.3], [4.11, 16.94, 28.15], [3.8, 19.3, 27.89], [1.38, 0.58, 27.12], [2.21, 18.16, 26.76], [2.33, 14.09, 39.18], [1.94, 16.3, 38.78], [5.85, 17.73, 38.11], [0.17, 15.47, 37.63], [2.64, 15.85, 36.63], [3.13, 13.57, 36.08], [0.91, 14.99, 35.41], [0.42, 17.27, 34.82], [2.36, 14.07, 33.92], [1.86, 16.36, 33.34], [5.81, 17.76, 32.64], [0.17, 15.47, 32.06], [2.64, 15.88, 31.16], [3.11, 13.56, 30.6], [0.9, 15.01, 29.93], [0.5, 17.27, 29.36], [2.39, 14.07, 28.52], [1.8, 16.2, 27.8], [6.08, 17.98, 27.26], [5.97, 15.81, 26.78], [4.97, 8.48, 39.18], [4.58, 10.69, 38.78], [2.34, 12.12, 38.11], [2.81, 9.85, 37.63], [5.28, 10.24, 36.63], [5.77, 7.96, 36.08], [3.55, 9.37, 35.41], [3.06, 11.66, 34.82], [5.0, 8.46, 33.92], [4.49, 10.74, 33.34], [2.3, 12.15, 32.64], [2.8, 9.86, 32.06], [5.28, 10.28, 31.14], [5.76, 7.96, 30.56], [3.58, 9.38, 29.93], [3.1, 11.65, 29.26], [5.07, 8.35, 28.39], [4.41, 10.49, 27.82], [2.56, 12.36, 27.03], [2.6, 10.11, 26.44], [0.58, 11.28, 39.18], [0.19, 13.49, 38.78], [4.1, 14.92, 38.11], [4.56, 12.66, 37.63], [0.88, 13.04, 36.63], [1.37, 10.77, 36.08], [5.31, 12.18, 35.41], [4.81, 14.46, 34.82], [0.61, 11.26, 33.92], [0.1, 13.55, 33.34], [4.05, 14.95, 32.64], [4.56, 12.66, 32.06], [0.85, 13.06, 31.16], [1.38, 10.82, 30.52], [5.37, 12.18, 29.79], [4.85, 14.44, 29.36], [0.67, 11.37, 28.15], [0.27, 13.79, 27.75], [4.07, 14.69, 27.25], [4.81, 12.48, 27.02], [3.21, 5.67, 39.18], [2.82, 7.88, 38.78], [0.58, 9.31, 38.11], [1.05, 7.05, 37.63], [3.52, 7.43, 36.63], [4.01, 5.15, 36.08], [1.79, 6.57, 35.41], [1.3, 8.85, 34.82], [3.24, 5.65, 33.92], [2.74, 7.94, 33.34], [0.54, 9.34, 32.64], [1.04, 7.05, 32.06], [3.5, 7.45, 31.16], [3.96, 5.12, 30.53], [1.84, 6.63, 29.83], [1.33, 8.91, 29.32], [3.28, 5.74, 28.28], [2.91, 8.28, 27.81], [0.58, 9.32, 27.21], [1.13, 7.07, 27.31], [1.45, 2.86, 39.18], [1.06, 5.07, 38.78], [4.97, 6.51, 38.11], [5.44, 4.24, 37.63], [1.76, 4.63, 36.63], [2.25, 2.35, 36.08], [0.04, 3.76, 35.41], [5.69, 6.05, 34.82], [1.48, 2.84, 33.92], [0.98, 5.13, 33.34], [4.93, 6.53, 32.64], [5.44, 4.25, 32.06], [1.71, 4.64, 31.1], [2.22, 2.37, 30.51], [6.14, 3.65, 29.84], [5.72, 5.97, 29.35], [1.34, 2.67, 28.14], [1.09, 4.98, 28.0], [5.12, 6.37, 27.12], [5.57, 4.02, 26.87]], "largest_force_eV_per_A": 0.062}, "run_times": ["structure search with the learned potential PET-MAD and D3 (268 atoms): 824 s on 16 vCPUs (AMD EPYC).", "r²SCAN+rVV10 potentials and edges of a bulk crystal in our DFT code (16 atoms): 9 s on 16 vCPUs (AMD EPYC).", "HSE06 band edges of a bulk crystal in our DFT code (16 atoms): 15 s on 16 vCPUs (AMD EPYC).", "r²SCAN+rVV10 relaxation of a slab in our DFT code (268 atoms): 891 s on 60 vCPUs (AMD EPYC).", "r²SCAN+rVV10 single point of a slab in our DFT code (268 atoms): 521 s on 60 vCPUs (Intel Xeon).", "r²SCAN+rVV10 relaxation of a slab in our DFT code, 2 runs (128 to 140 atoms): 423 to 546 s each on 16 vCPUs (Intel Xeon).", "r²SCAN+rVV10 single point of a slab in our DFT code, 2 runs (128 to 140 atoms): 264 to 327 s each on 16 vCPUs (AMD EPYC, Intel Xeon)."]}